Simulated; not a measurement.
{"formula": "Sr2PtZn", "space_group": "P2_1/m", "property": "Bader charges", "method": {"name": "r²SCAN, with Bader's analysis of the density", "program": "our DFT code", "known_error": "In our tests on over 100 crystals, our DFT code's and VASP's mean charges of an element differed by 0.01 e in the median, and by about 0.3 e at most, in perchlorates, where our DFT code's match a calculation with all the electrons."}, "notes": ["A Bader charge is not an oxidation state: in a salt it's usually smaller, and in an alloy it also counts how the atoms share the space.", "Our own script averages the atoms' charges, and gives any maximum of the density on a bond between two like atoms of a non-metal or metalloid to those atoms.", "Electrons between the atoms, as in an electride, count as an atom's unless the density has a maximum there.", "The values leave out spin–orbit coupling."], "caution": "The crystal's structure or ground state is in some doubt; see the notes after the results.", "values": {"mean_charges_e": {"Sr": 1.28, "Pt": -1.92, "Zn": -0.65}, "mean_basin_volumes_Å3": {"Sr": 22.4, "Pt": 40.0, "Zn": 29.7}}, "structure": {"cell": {"a": 6.184, "b": 4.428, "c": 8.837, "beta": 108.94}, "sites": [["Sr", "2e", 0.1992, 0.25, 0.4242], ["Sr", "2e", 0.724, 0.25, 0.934], ["Pt", "2e", 0.1693, 0.25, 0.7777], ["Zn", "2e", 0.659, 0.25, 0.2766]], "relaxed_in": "r²SCAN", "starting_structure": "a guess, made by putting other elements into another crystal's structure, and relaxing or resizing it with learned potentials"}, "ground_state": {"method": "r²SCAN", "program": "our DFT code", "energy_above_hull_meV_per_atom": 0, "magnetic_order": "none"}, "notes_on_the_results": {"notes": ["The remaining notes are on the crystal's structure and ground state.", "Learned potentials relaxed some other structures of this formula and put them higher, and DFT didn't calculate them, so one may still be lower."]}, "run_times": {"this_property": ["Our DFT code, r²SCAN single point with Bader charges (8 atoms, 378 k-points): 13 s on 16 vCPUs (AMD EPYC)."]}}